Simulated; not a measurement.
{"formula": "CaLa4Al5", "space_group": "P4/mmm", "property": "orbital make-up of the electronic states", "method": {"name": "r²SCAN, with Löwdin's projections of the states", "program": "our DFT code", "known_error": "In our tests on 61 crystals, our DFT code and VASP agreed within 0.05 eV on a centre and 1 point on a share nine times in ten, but another choice of orbitals often changes a share by 10 to 60% of itself, and typically moves a centre by 0.1 eV, or by 0.3 for an early metal's d and 0.7 for a metal's p."}, "notes": ["Our DFT code projects the states on free atoms' orbitals, made orthogonal by Löwdin's method, and our own script averages over energy, so counts and shares are approximate.", "A shell's centre is the mean energy of the middle 80% of its filled states, over all its element's atoms, and its marks are the means around their 10% and 90% points. Its count includes its share of the bonds, so a formally empty shell has one too.", "Energies are from the Fermi level, and states are counted down to −12 eV, or −17 for La 5d and Al 3p. A shell may have gaps between its marks, so its centre is a mean and needn't be a level. Weight in a distant band can pull a mark far out, and the centre too.", "Densities of states are of both spins, and are converged to about 5%, except beside narrow peaks and in dips. Those at the Fermi level are averaged over about 0.1 eV, so beside a steep edge they take in its tail.", "The rest of the states lies in shells that aren't named, such as most elements' outer s, or in no orbital, as between the atoms. Most metals' empty p shells aren't projected on, so their neighbours' counts and shares take in part of that weight.", "The empty d shell of Ca is projected on for the shares, and not for the counts.", "The d shells of Ca and La are wide enough to take in part of the neighbours' states, so their weight in the filled states and at the Fermi level can be too high.", "The f shell of La is empty in the free atom, so its count is mixed in from other states, and its weight in the filled states and at the Fermi level depends much on the projection."], "caution": "The crystal's structure or ground state is in some doubt; see the notes after the results.", "structure": {"cell": {"a": 3.752, "c": 19.378}, "sites": [["Ca", "1a", 0, 0, 0], ["La", "2g", 0, 0, 0.1948], ["La", "2g", 0, 0, 0.3987], ["Al", "1d", 0.5, 0.5, 0.5], ["Al", "2h", 0.5, 0.5, 0.0902], ["Al", "2h", 0.5, 0.5, 0.2968]], "relaxed_in": "r²SCAN", "starting_structure": "a guess, made by putting other elements into a known structure and scaling its cell"}, "values": {"filled_shells": {"La 5d": {"electrons_per_atom": 2.3, "centre_eV": -1.83, "lower_mark_eV": -4.8, "upper_mark_eV": -0.3}, "La 4f": {"electrons_per_atom": 0.2, "centre_eV": -0.96, "lower_mark_eV": -3.0, "upper_mark_eV": -0.2}, "Al 3p": {"electrons_per_atom": 2.1, "centre_eV": -1.43, "lower_mark_eV": -3.6, "upper_mark_eV": -0.4}}, "states_at_the_fermi_level_per_eV_per_atom": 0.56, "mean_states_per_eV_per_atom_in_ranges_from_the_fermi_level": {"−1.5 to 0 eV": 0.76, "−0.3 to 0 eV": 0.67, "0 to 0.3 eV": 0.42, "0 to 1.5 eV": 0.88}, "shares_at_the_fermi_level_percent": {"La 5d": 48, "Al 3p": 31, "Ca 3d": 9, "La 4f": 5, "the rest": 7}, "states_at_the_fermi_level_per_eV_per_atom_of_its_element": {"Ca 3d": 0.48, "La 5d": 0.67, "La 4f": 0.074, "Al 3p": 0.35}}, "ground_state": {"method": "r²SCAN", "program": "our DFT code", "energy_above_hull_meV_per_atom": 112, "magnetic_order": "none"}, "notes_on_the_results": {"notes": ["Within 1.5 eV of the Fermi level the density of states, per eV and atom and averaged over about 0.1 eV, is highest (1.50) at +0.85 eV. Within 1.5 eV of the Fermi level it is lowest (0.32) at +0.30 eV.", "The remaining notes are on the crystal's structure and ground state.", "The crystal's relaxation moved far from the starting structure."]}, "run_times": {"this_property": ["Our DFT code, r²SCAN single point with density of states, 2 runs (10 atoms, 300 k-points, 1,296-point k-mesh for the density of states): 19 s each on 16 vCPUs (AMD EPYC).", "Of these, the runs added for the analysis of the shells (methods run: r²SCAN) used 5.1 vCPU-minutes.", "Of these, the runs added for the analysis of the Fermi level (methods run: r²SCAN) used 5.1 vCPU-minutes.", "A calculation may also rest on runs that weren't added for it."]}}